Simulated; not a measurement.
{"title": "Ordered monolayers of R–PO(OH)₂ (R = butyl) on bare Ti(0001)", "method": "Plane-wave PAW DFT in VASP 6.6.1, at 0 K with no vibrations. rev-vdW-DF2 relaxed the structures, and r²SCAN+rVV10, optB88-vdW and BEEF-vdW are single points on those. The three vdW-DFs use VASP's recommended PAW datasets at 500 eV, and r²SCAN+rVV10 harder ones at 600 eV. The single points have real-space projectors, a dipole correction and on a metal a finer mesh of k-points than the relaxations. Smearing is Gaussian, of 0.15 eV on a metal and otherwise 0.03, and energies are extrapolated to none. At each density, rigid molecules with extended chains were packed from random starts, the learned potential PET-MAD-S with D3 relaxed and varied the best of those, and DFT relaxed the lowest few. The free molecule is the lowest of up to four conformers, with its chain extended. A second search on the potential began from the lowest arrangements of the heads and their protons that it had found with ethyl tails.", "known_errors": "This kind of calculation missed our marks against measured monolayers, each of which was compared at its measured density, or else at the one with the lowest energy per molecule. For 33 layers the change of work function was off by 0.5 to 0.6 eV (69 to 87%, by the functional), mostly too negative, which is about as poor as guessing one value. Only 8 of those were measured from a clean face, and there rev-vdW-DF2 was off by 0.4 eV (56%). The tilts of 22 were off by 23° (109%), mostly too large. The thicknesses of 13 were off by 18%, and the densities of 18 by 19%, both mostly too small. The energies are unchecked. A second, harder search of 55 random layers found a packing over 0.1 eV lower for 3 of them, by up to 0.3 eV (16%). It moved their changes of work function, which depend strongly on the packing, by about 0.14 eV (12%) on average, and by up to 1.6 eV. Finer k-points moved 16 layers' energies by at most 0.02 eV (0.3% on average). The layer is a perfect crystal with at most three molecules in its cell, on a flat face. So small a cell can space the heads unevenly, which overstates a layer's crowding. A real layer has disordered chains, domains and pinholes, and may rebuild the face, as thiolates do on Cu, Ag and Au by binding adatoms. The search started from the stated form of the head, with acidic protons free to move, so another form may be lower. No barrier to forming the layer, or to its falling apart, was calculated. The energies leave out the entropy that a gas loses on binding, and any solvent, so they don't by themselves say which density forms. ", "face": {"name": "bare Ti(0001)", "made": "The slab was cut from the bulk crystal, with 4 atomic layers. The lowest 2 are held at the bulk's places. It keeps the lattice constants of r²SCAN+rVV10, and was relaxed again in each layer's own cell.", "caveat": "This slab's lowest state is magnetic in r²SCAN+rVV10, and more weakly so in RPBE, which wasn't checked against a measurement. The values here are with no spin."}, "molecule": {"formula": "C₄H₁₁O₃P", "smiles": "OP(=O)(O)CCCC", "R": "butyl"}, "equation": "R–PO(OH)₂ → RPO₃H* + ½ H₂", "notation": "* marks what is on the face, and a negative energy is downhill from the clean face and the gas. A tilt is from the face's normal, and the thickness runs from the clean face's highest atom to each molecule's highest, both other than H, and is averaged over the cell's molecules. The change of work function is that of the vacuum level over the face, against that under the slab.", "layers": [{"molecules_per_nm²": 4.49, "area_per_molecule_Å²": 22.3, "molecules_in_the_cell": 1, "k_points": "9×9", "energy_of_the_equation_per_molecule_eV": {"rev-vdW-DF2": -4.12, "r²SCAN+rVV10": -4.46, "optB88-vdW": -4.39, "BEEF-vdW": -3.61}, "energy_per_area_in_rev-vdW-DF2_eV_per_nm²": -18.5, "change_of_work_function_eV": {"rev-vdW-DF2": -2.22, "r²SCAN+rVV10": -2.48, "optB88-vdW": -2.2, "BEEF-vdW": -2.11}, "work_function_of_the_clean_slab_eV": {"rev-vdW-DF2": 4.59, "r²SCAN+rVV10": 4.62, "optB88-vdW": 4.58, "BEEF-vdW": 4.53}, "tilt_of_each_tail_degrees": [23], "thickness_Å": 7.6, "gauche_bonds_within_the_cell's_tails": 0, "each_molecule's_bonds_to_the_face_Å": ["O–Ti 2.11, O–Ti 2.14, O–Ti 2.22, O–Ti 2.24"], "packings_relaxed_with_the_potential": 227, "DFT's_other_packings_above_it_eV_per_molecule": [0.0, 0.07, 0.42], "doubts": ["Some of these results are doubtful; see the notes after them."], "notes_on_the_results": {"doubts": ["A run with spin in rev-vdW-DF2, on the relaxations' k-points, kept 1.8 μB a cell, which the values leave out."]}}, {"molecules_per_nm²": 3.85, "area_per_molecule_Å²": 26.0, "molecules_in_the_cell": 2, "k_points": "4×8", "energy_of_the_equation_per_molecule_eV": {"rev-vdW-DF2": -4.07, "r²SCAN+rVV10": -4.41, "optB88-vdW": -4.34, "BEEF-vdW": -3.57}, "energy_per_area_in_rev-vdW-DF2_eV_per_nm²": -15.7, "change_of_work_function_eV": {"rev-vdW-DF2": -2.0, "r²SCAN+rVV10": -2.26, "optB88-vdW": -1.99, "BEEF-vdW": -1.92}, "work_function_of_the_clean_slab_eV": {"rev-vdW-DF2": 4.58, "r²SCAN+rVV10": 4.62, "optB88-vdW": 4.58, "BEEF-vdW": 4.53}, "tilt_of_each_tail_degrees": [22, 48], "thickness_Å": 6.9, "gauche_bonds_within_the_cell's_tails": 0, "each_molecule's_bonds_to_the_face_Å": ["O–Ti 2.09, O–Ti 2.14, O–Ti 2.17, O–Ti 2.39", "O–Ti 2.11, O–Ti 2.17, O–Ti 2.19, O–Ti 2.31"], "packings_relaxed_with_the_potential": 240, "DFT's_other_packings_above_it_eV_per_molecule": [0.17, 0.26, 0.34, 0.39], "doubts": ["Some of these results are doubtful; see the notes after them."], "notes_on_the_results": {"doubts": ["A run with spin in rev-vdW-DF2, on the relaxations' k-points, kept 3.8 μB a cell, which the values leave out."]}}, {"molecules_per_nm²": 3.37, "area_per_molecule_Å²": 29.7, "molecules_in_the_cell": 1, "k_points": "7×8", "energy_of_the_equation_per_molecule_eV": {"rev-vdW-DF2": -4.14, "r²SCAN+rVV10": -4.48, "optB88-vdW": -4.41, "BEEF-vdW": -3.66}, "energy_per_area_in_rev-vdW-DF2_eV_per_nm²": -14.0, "change_of_work_function_eV": {"rev-vdW-DF2": -1.89, "r²SCAN+rVV10": -2.14, "optB88-vdW": -1.88, "BEEF-vdW": -1.82}, "work_function_of_the_clean_slab_eV": {"rev-vdW-DF2": 4.6, "r²SCAN+rVV10": 4.63, "optB88-vdW": 4.58, "BEEF-vdW": 4.53}, "tilt_of_each_tail_degrees": [51], "thickness_Å": 6.2, "gauche_bonds_within_the_cell's_tails": 0, "each_molecule's_bonds_to_the_face_Å": ["O–Ti 2.06, O–Ti 2.18, O–Ti 2.22, O–Ti 2.33"], "packings_relaxed_with_the_potential": 235, "DFT's_other_packings_above_it_eV_per_molecule": [0.06], "doubts": ["Some of these results are doubtful; see the notes after them."], "notes_on_the_results": {"doubts": ["Another packing fell 2.08 eV a molecule lower in rev-vdW-DF2, as an acidic H went to a metal atom, or came free, so this layer may not last.", "A run with spin in rev-vdW-DF2, on the relaxations' k-points, kept 2.5 μB a cell, which the values leave out."]}}], "between_the_densities": {"molecules_per_nm²_with_the_lowest_energy_per_molecule": {"rev-vdW-DF2": 3.37, "r²SCAN+rVV10": 3.37, "optB88-vdW": 3.37, "BEEF-vdW": 3.37}, "one_density_is_within_0.05_eV_of_the_lowest_in_every_method": true, "energy_of_each_added_molecule_eV": {"from 3.37 to 3.85 per nm²": {"rev-vdW-DF2": -3.5, "r²SCAN+rVV10": -3.9, "optB88-vdW": -3.8, "BEEF-vdW": -2.9}, "from 3.85 to 4.49 per nm²": {"rev-vdW-DF2": -4.4, "r²SCAN+rVV10": -4.7, "optB88-vdW": -4.7, "BEEF-vdW": -3.9}}, "note": "An added molecule's energy is a small difference between two layers, which magnifies their errors several times."}, "structure_of_one_layer": {"molecules_per_nm²": 4.49, "cell_Å": [[4.391, 2.535, 0.0], [-4.391, 2.535, 0.0], [0.0, 0.0, 36.0]], "atoms_Å": ["Ti 0.00 1.69 1.00 held", "Ti 1.46 0.85 3.31 held", "Ti 0.01 1.54 5.65", "Ti -3.00 3.38 8.27", "Ti 2.93 1.69 1.00 held", "Ti 0.00 3.38 3.31 held", "Ti -1.64 4.23 5.76", "Ti 0.07 3.37 7.66", "Ti -2.93 1.69 1.00 held", "Ti -1.46 0.85 3.31 held", "Ti 1.51 4.31 5.63", "Ti 2.90 3.53 7.82", "O -0.35 4.92 9.22", "P -0.96 4.28 10.53", "O -2.32 3.64 10.25", "O 0.12 3.26 11.09", "C -1.10 5.51 11.81", "C -1.69 4.98 13.12", "C -2.01 6.12 14.10", "C -2.58 5.62 15.42", "H 0.53 2.70 10.35", "H -1.74 6.31 11.39", "H -0.10 5.94 11.96", "H -0.99 4.26 13.59", "H -2.62 4.42 12.91", "H -2.72 6.81 13.61", "H -1.08 6.70 14.28", "H -2.80 6.45 16.11", "H -3.52 5.06 15.26", "H -1.87 4.94 15.93"]}, "run_times": ["rev-vdW-DF2 relaxation of a molecule in VASP, with the learned potential PET-MAD-S choosing the steps, 4 runs (19 atoms): 325 to 1,616 s each on 32 vCPUs (AMD EPYC).", "single points of a molecule in VASP, in rev-vdW-DF2, optB88-vdW, BEEF-vdW (19 atoms): 177 s on 32 vCPUs (Intel Xeon).", "single points of a molecule in VASP, in r²SCAN+rVV10 (19 atoms): 283 s on 32 vCPUs (AMD EPYC).", "rev-vdW-DF2 relaxation of a molecule in VASP, with the learned potential PET-MAD-S choosing the steps (2 atoms): 160 s on 8 vCPUs (AMD EPYC).", "single points of a molecule in VASP, in rev-vdW-DF2, optB88-vdW, BEEF-vdW (2 atoms): 206 s on 8 vCPUs (AMD EPYC).", "single points of a molecule in VASP, in r²SCAN+rVV10 (2 atoms): 183 s on 8 vCPUs (AMD EPYC).", "search over packings with the learned potential PET-MAD-S and D3, 12 runs (24 to 34 atoms): 139 to 368 s each on 16 vCPUs (AMD EPYC).", "rev-vdW-DF2 relaxation in VASP, with the learned potential PET-MAD-S choosing the steps, 14 runs (12 to 34 atoms): 816 to 8,313 s each on 16 vCPUs (AMD EPYC, Intel Xeon).", "single points in VASP, in rev-vdW-DF2, optB88-vdW, BEEF-vdW, 5 runs (12 to 34 atoms): 1,849 to 6,027 s each on 16 vCPUs (AMD EPYC, Intel Xeon).", "single points in VASP, in r²SCAN+rVV10, 6 runs (12 to 64 atoms): 3,668 to 7,629 s each on 32 vCPUs (AMD EPYC, Intel Xeon).", "single points in VASP, in rev-vdW-DF2, with spin, 2 runs (30 to 34 atoms): 1,125 to 1,133 s each on 16 vCPUs (AMD EPYC).", "search over packings with the learned potential PET-MAD-S and D3, 6 runs (52 to 64 atoms): 330 to 554 s each on 32 vCPUs (AMD EPYC, Intel Xeon).", "rev-vdW-DF2 relaxation in VASP, with the learned potential PET-MAD-S choosing the steps, 5 runs (64 atoms): 1,515 to 5,946 s each on 32 vCPUs (AMD EPYC, Intel Xeon).", "single points in VASP, in rev-vdW-DF2, optB88-vdW, BEEF-vdW (64 atoms): 5,927 s on 32 vCPUs (AMD EPYC).", "single points in VASP, in rev-vdW-DF2, with spin (64 atoms): 1,054 s on 32 vCPUs (Intel Xeon)."]}